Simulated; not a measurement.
{"series": "Wet etching by OH⁻ with N(CH₃)₄⁺, with 3 further water molecules: Si–SiH₃, with H or SiH₃ on the centre", "what_changes": "the number of SiH₃ groups on the centre", "about": "These values are gathered from the members' own records, and the series may have further members that aren't given here. A pair of members is compared in the methods that have both. The methods disagree on it if two put it in opposite orders, each by more than any stated margin, and it's otherwise too close to tell if one is within that margin. Signs are counted likewise. A percentage is null where the mean size is within the margin. Agreement between methods doesn't show that they're right.", "quantities": [{"quantity": "the free-energy barrier at 25 °C, in kJ/mol, as the largest rise from the separate reactants, their complex or an intermediate", "methods_and_checks": ["Each cluster is a free molecule, whose name gives the bond that breaks after a dash, or as atoms 1 and 2 of its SMILES, and one step's rate isn't a film's etch rate. The functionals' values are def2-TZVPD single points by PySCF 2.15.1, in SMD water unless another continuum is named, on B3LYP-D4's structures, which a learned potential proposed, and with B3LYP-D4's vibrations. Any CCSD(T) is Psi4 1.11's DLPNO, with MP2's correction to the basis limit and ωB97M-V's solvation. The separate reactants are the cluster alone, and the etchant with its waters, each at 1 mol/L but for water, which is pure. Every method's barrier is along the path whose top is the lowest found by ωB97M-V, though it may start from a minimum beside that path, and every method's highest free energy is on that same path, which needn't be the lowest by the other methods. These calculations missed their check against measurements. ωB97M-V's barriers are 13 kJ/mol (17%) off on average for molecules in water, and order 49 of 53 clearly different pairs rightly, but its differences are about as far off as the measured ones are large. Against films' etch rates it's 27 kJ/mol (30%) off for Si, Ge and their compounds, and 44 (54%) too low for metals' oxides. It orders only 24 of 35 clear pairs of films rightly, and wrongly makes nitride faster than silica in dilute HF, and Ge slower than Si in H₂O₂.", "Water's own path also runs in such a bath, so a barrier above water's doesn't mean that this etchant slows the step.", "The etchant's parts start together, and the cost of bringing them together from a dilute bath is left out."], "members": [{"member": "SiH₃–SiH₃", "note": "Associative. Its zero leaves out the coming together of C₄H₁₂N⁺ and OH⁻ from a dilute bath, whose free energy is +6 kJ/mol by ωB97M-V at 1 mol/L, from three waters round each.", "ωB97M-V": 41.6, "PBE0-D3(BJ)": 44.4, "r²SCAN-D4": 43.3, "LC-ωPBE-D3(BJ)": 46.0, "ωB97M-V in C-PCM": 36.5}, {"member": "SiH₂(SiH₃)–SiH₃", "note": "Associative. Its zero leaves out the coming together of C₄H₁₂N⁺ and OH⁻ from a dilute bath, whose free energy is +6 kJ/mol by ωB97M-V at 1 mol/L, from three waters round each.", "ωB97M-V": 45.8, "PBE0-D3(BJ)": 59.7, "r²SCAN-D4": 59.7, "LC-ωPBE-D3(BJ)": 69.4, "ωB97M-V in C-PCM": 40.2}, {"member": "SiH(SiH₃)₂–SiH₃", "note": "Associative. Its zero leaves out the coming together of C₄H₁₂N⁺ and OH⁻ from a dilute bath, whose free energy is +6 kJ/mol by ωB97M-V at 1 mol/L, from three waters round each.", "ωB97M-V": 52.0, "PBE0-D3(BJ)": 60.2, "r²SCAN-D4": 61.6, "LC-ωPBE-D3(BJ)": 72.5, "ωB97M-V in C-PCM": 37.6}, {"member": "Si(SiH₃)₃–SiH₃", "note": "Associative. Its zero leaves out the coming together of C₄H₁₂N⁺ and OH⁻ from a dilute bath, whose free energy is +6 kJ/mol by ωB97M-V at 1 mol/L, from three waters round each.", "ωB97M-V": 59.4, "PBE0-D3(BJ)": 64.2, "r²SCAN-D4": 65.3, "LC-ωPBE-D3(BJ)": 77.9, "ωB97M-V in C-PCM": 54.9}], "agreement": {"margin": 4.0, "all methods": {"on_each_member's_sign": {"agree": 4, "disagree": 0}, "on_each_pair's_order": {"agree": 2, "disagree": 0, "too_close_to_tell": 4}}, "PBE0-D3(BJ) against ωB97M-V": {"on_each_member's_sign": {"agree": 4, "disagree": 0}, "on_each_pair's_order": {"agree": 4, "disagree": 0, "too_close_to_tell": 2}, "mean_difference": 7.43, "mean_absolute_difference_as_percent_of_the_mean_size": 14.9, "mean_absolute_difference_in_changes_between_members_as_percent_of_their_mean_size": 61.6}, "r²SCAN-D4 against ωB97M-V": {"on_each_member's_sign": {"agree": 4, "disagree": 0}, "on_each_pair's_order": {"agree": 4, "disagree": 0, "too_close_to_tell": 2}, "mean_difference": 7.78, "mean_absolute_difference_as_percent_of_the_mean_size": 15.6, "mean_absolute_difference_in_changes_between_members_as_percent_of_their_mean_size": 67.6}, "LC-ωPBE-D3(BJ) against ωB97M-V": {"on_each_member's_sign": {"agree": 4, "disagree": 0}, "on_each_pair's_order": {"agree": 5, "disagree": 0, "too_close_to_tell": 1}, "mean_difference": 16.8, "mean_absolute_difference_as_percent_of_the_mean_size": 33.7, "mean_absolute_difference_in_changes_between_members_as_percent_of_their_mean_size": 100.0}, "ωB97M-V in C-PCM against ωB97M-V": {"on_each_member's_sign": {"agree": 4, "disagree": 0}, "on_each_pair's_order": {"agree": 3, "disagree": 0, "too_close_to_tell": 3}, "mean_difference": -7.4, "mean_absolute_difference_as_percent_of_the_mean_size": 14.9, "mean_absolute_difference_in_changes_between_members_as_percent_of_their_mean_size": 50.7}}}, {"quantity": "the path's highest free energy above the separate reactants at 25 °C, in kJ/mol", "methods_and_checks": ["Each cluster is a free molecule, whose name gives the bond that breaks after a dash, or as atoms 1 and 2 of its SMILES, and one step's rate isn't a film's etch rate. The functionals' values are def2-TZVPD single points by PySCF 2.15.1, in SMD water unless another continuum is named, on B3LYP-D4's structures, which a learned potential proposed, and with B3LYP-D4's vibrations. Any CCSD(T) is Psi4 1.11's DLPNO, with MP2's correction to the basis limit and ωB97M-V's solvation. The separate reactants are the cluster alone, and the etchant with its waters, each at 1 mol/L but for water, which is pure. Every method's barrier is along the path whose top is the lowest found by ωB97M-V, though it may start from a minimum beside that path, and every method's highest free energy is on that same path, which needn't be the lowest by the other methods. These calculations missed their check against measurements. ωB97M-V's barriers are 13 kJ/mol (17%) off on average for molecules in water, and order 49 of 53 clearly different pairs rightly, but its differences are about as far off as the measured ones are large. Against films' etch rates it's 27 kJ/mol (30%) off for Si, Ge and their compounds, and 44 (54%) too low for metals' oxides. It orders only 24 of 35 clear pairs of films rightly, and wrongly makes nitride faster than silica in dilute HF, and Ge slower than Si in H₂O₂.", "Water's own path also runs in such a bath, so a barrier above water's doesn't mean that this etchant slows the step.", "The etchant's parts start together, and the cost of bringing them together from a dilute bath is left out."], "members": [{"member": "SiH₃–SiH₃", "ωB97M-V": 41.6, "PBE0-D3(BJ)": 44.4, "r²SCAN-D4": 43.3, "LC-ωPBE-D3(BJ)": 46.0, "ωB97M-V in C-PCM": 36.5}, {"member": "SiH₂(SiH₃)–SiH₃", "ωB97M-V": 45.8, "PBE0-D3(BJ)": 59.7, "r²SCAN-D4": 59.7, "LC-ωPBE-D3(BJ)": 69.4, "ωB97M-V in C-PCM": 40.2}, {"member": "SiH(SiH₃)₂–SiH₃", "ωB97M-V": 52.0, "PBE0-D3(BJ)": 60.2, "r²SCAN-D4": 61.6, "LC-ωPBE-D3(BJ)": 72.5, "ωB97M-V in C-PCM": 37.6}, {"member": "Si(SiH₃)₃–SiH₃", "ωB97M-V": 59.4, "PBE0-D3(BJ)": 64.2, "r²SCAN-D4": 65.3, "LC-ωPBE-D3(BJ)": 77.9, "ωB97M-V in C-PCM": 54.9}], "agreement": {"margin": 4.0, "all methods": {"on_each_member's_sign": {"agree": 4, "disagree": 0}, "on_each_pair's_order": {"agree": 2, "disagree": 0, "too_close_to_tell": 4}}, "PBE0-D3(BJ) against ωB97M-V": {"on_each_member's_sign": {"agree": 4, "disagree": 0}, "on_each_pair's_order": {"agree": 4, "disagree": 0, "too_close_to_tell": 2}, "mean_difference": 7.43, "mean_absolute_difference_as_percent_of_the_mean_size": 14.9, "mean_absolute_difference_in_changes_between_members_as_percent_of_their_mean_size": 61.6}, "r²SCAN-D4 against ωB97M-V": {"on_each_member's_sign": {"agree": 4, "disagree": 0}, "on_each_pair's_order": {"agree": 4, "disagree": 0, "too_close_to_tell": 2}, "mean_difference": 7.78, "mean_absolute_difference_as_percent_of_the_mean_size": 15.6, "mean_absolute_difference_in_changes_between_members_as_percent_of_their_mean_size": 67.6}, "LC-ωPBE-D3(BJ) against ωB97M-V": {"on_each_member's_sign": {"agree": 4, "disagree": 0}, "on_each_pair's_order": {"agree": 5, "disagree": 0, "too_close_to_tell": 1}, "mean_difference": 16.8, "mean_absolute_difference_as_percent_of_the_mean_size": 33.7, "mean_absolute_difference_in_changes_between_members_as_percent_of_their_mean_size": 100.0}, "ωB97M-V in C-PCM against ωB97M-V": {"on_each_member's_sign": {"agree": 4, "disagree": 0}, "on_each_pair's_order": {"agree": 3, "disagree": 0, "too_close_to_tell": 3}, "mean_difference": -7.4, "mean_absolute_difference_as_percent_of_the_mean_size": 14.9, "mean_absolute_difference_in_changes_between_members_as_percent_of_their_mean_size": 50.7}}}]}